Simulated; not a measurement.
{"formula": "Ba6Gd2W3O18", "space_group": "R-3m", "property": "effective masses", "method": {"name": "r²SCAN without spin–orbit coupling or phonons, as the bare bands' conductivity masses, averaged over each edge's carriers at 300 K", "program": "The DFT code and BoltzTraP2 26.3.1", "known_error": "We have no test on magnets or on bands as narrow as its holes', whose masses depend strongly on the functional, and whose real carriers often hop as small polarons."}, "notes": ["A carrier's mass is the harmonic mean over directions.", "The distance to the next band is the least at one k-point, among the states within 0.1 eV of the edge.", "A density-of-states mass is that of one band with both spins which would hold as many carriers.", "Spin–orbit coupling on its heavy atoms can change the masses markedly.", "The moments are held in their order, which a real crystal may have lost at 300 K. Another order, even of nearly the same energy, can halve or double a heavy mass.", "Values are capped at 50 mₑ. A heavier mass is only rough, and the interpolation's noise can make it far too light.", "Coordinates of k are in the reciprocal axes of the conventional cell.", "The remaining notes are on the crystal's structure and ground state.", "In a wide-gap oxide of Ti, V, Nb, Ta, Mo or W, the gap in r²SCAN is typically 0 to 15% below the measured edge of absorption, by our tests.", "r²SCAN can choose the wrong magnetic order, or give one to a crystal that really has none."], "caution": "The crystal's structure or ground state is in some doubt; see the notes after the results.", "values": {"electron_mass_mₑ": 1.7, "electron_masses_by_direction_mₑ": {"in the ab plane": 1.2, "along c": "over 50"}, "electron_density_of_states_mass_mₑ": 5.3, "effective_density_of_conduction_states_at_300_K_per_cm3": 3e+20, "conduction_bottom_at": "zone-boundary point k = (0.5, 0, 0.5)", "distance_to_the_next_conduction_band_of_its_spin_eV": 0.05, "distance_to_the_conduction_bottom_of_the_other_spin_eV": 0.02, "hole_mass_mₑ": 3.2, "hole_masses_by_direction_mₑ": {"in the ab plane": 2.5, "along c": 7.2}, "hole_density_of_states_mass_mₑ": 3.4, "effective_density_of_valence_states_at_300_K_per_cm3": 1.6e+20, "valence_top_at": "Γ", "distance_to_the_next_valence_band_of_its_spin_eV": 0.0, "distance_to_the_valence_top_of_the_other_spin_eV": 0.14}, "structure": {"cell": {"a": 5.922, "c": 43.114}, "sites": [["Ba", "6c", 0, 0, 0.0889], ["Ba", "6c", 0, 0, 0.1869], ["Ba", "6c", 0, 0, 0.364], ["Gd", "6c", 0, 0, 0.2749], ["W", "3a", 0, 0, 0], ["W", "6c", 0, 0, 0.4496], ["O", "18h", 0.1516, 0.8484, 0.4192], ["O", "18h", 0.1537, 0.8463, 0.9745], ["O", "18h", 0.1578, 0.8422, 0.5299]], "relaxed_in": "r²SCAN", "starting_structure": "a guess, made by putting other elements into another crystal's structure, and relaxing or resizing it with learned potentials"}, "ground_state": {"method": "r²SCAN", "program": "dft", "energy_above_hull_meV_per_atom": 0, "magnetic_order": "ferromagnetic", "kind_of_order_is_decided_in_this_method": false}, "notes_on_the_results": {"notes": ["Electrons, whose edge lies at the zone-boundary point k = (0.5, 0, 0.5): 1.16 mₑ in the ab plane and 140 along c, with a harmonic mean of 1.73. Their density-of-states mass, that of one band with both spins which would hold as many carriers as all their valleys do, is 5.26 mₑ. At the edge's own wavevector, the next band of its spin lies 0.75 eV higher. Among the states within 0.1 eV of the edge, that vertical distance falls to about 0.05 eV. The other spin's edge lies about 0.02 eV higher.", "Two bands of one spin meet at the valence top, to within 5 meV.", "The remaining notes are on the crystal's structure and ground state.", "The magnetic order is undecided, since the lowest states are too close to rank with confidence.", "The gap depends on the order: in r²SCAN and on the same k-points, another state, with opposed spins and no net moment, has a gap that is 0.08 eV wider."]}, "run_times": {"this_property": ["r²SCAN single point with band energies, 8 runs (29 atoms, 100 k-points, spin-polarised): from 31 s (bands at 16 k-points) to 2.6 min (bands at 254 k-points) on 16 vCPUs (Intel Xeon), summing to 12 min.", "BoltzTraP2, band interpolation and Boltzmann transport (29 atoms, 20 bands, 402 irreducible k-points): 12 s on 4 vCPUs (AMD EPYC).", "Together these used 3.3 vCPU-hours."]}}